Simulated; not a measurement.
{"material": "WNi4", "structure_type": "space group I4/m", "space_group": "I4/m (87)", "method": "Plane-wave PAW DFT, on a perfect, fully ordered crystal. r²SCAN, PBEsol and RPBE each relaxed it at 0 K within its space group, and searched its primitive cell for a lower electronic or magnetic state. Each keeps its own lattice. The main method is r²SCAN, whose lattice and moments any further method takes, with no such search. Spin–orbit coupling is left out unless it's named. The values are thermal means at 295 K over the interpolated bands' Fermi surface, of both spins. ρλ is the resistivity times the mean free path if every state has the same path, and at equal specularity and reflection a lower one usually means that walls and grain boundaries cost less. Its mean is that of the mean conductivity. The ballistic conductance is per area of the named plane. Sheets are counted in the double-zone scheme where the space group sticks bands together. A separate HSE06 run did search for a lower state, and the doubts give its result. These values have no lab check of their own.", "conventional_cell_by_method": {"r²SCAN": {"a_A": 5.6816, "c_A": 3.5169}, "PBEsol": {"a_A": 5.6656, "c_A": 3.5124}, "RPBE": {"a_A": 5.7874, "c_A": 3.5836}}, "primitive_cell_in_r²SCAN": {"vectors_A": [[-2.8408, 2.8408, 1.7585], [2.8408, -2.8408, 1.7585], [2.8408, 2.8408, -1.7585]], "fractional_sites": [["W", 0.0, 0.0, 0.0], ["Ni", 0.4006, 0.1989, 0.5995], ["Ni", 0.5994, 0.8011, 0.4005], ["Ni", 0.1989, 0.5994, 0.7984], ["Ni", 0.8011, 0.4006, 0.2016]]}, "doubts": ["Some of these results are doubtful; see the notes after them."], "by_method": {"r²SCAN": {"rho_lambda_1e-16_ohm_m2": {"along a": 14.9, "along c": 8.84, "mean": 12.1}, "ballistic_conductance_1e15_S_m2": {"(001)": 0.754, "(100)": 0.543, "(110)": 0.545, "(101)": 0.7, "(111)": 0.675, "mean over all planes": 0.618}, "area_of_both_spins_per_A2": 25.2, "mean_speed_1e5_m_s": 2.7, "states_per_eV_and_atom": 0.89}, "PBEsol": {"rho_lambda_1e-16_ohm_m2": {"along a": 14.1, "along c": 8.98, "mean": 11.9}, "ballistic_conductance_1e15_S_m2": {"(001)": 0.754, "(100)": 0.567, "(110)": 0.57, "(101)": 0.705, "(111)": 0.681, "mean over all planes": 0.632}, "area_of_both_spins_per_A2": 25.8, "mean_speed_1e5_m_s": 2.55, "states_per_eV_and_atom": 0.955}, "RPBE": {"rho_lambda_1e-16_ohm_m2": {"along a": 15.0, "along c": 9.25, "mean": 12.4}, "ballistic_conductance_1e15_S_m2": {"(001)": 0.724, "(100)": 0.535, "(110)": 0.537, "(101)": 0.677, "(111)": 0.654, "mean over all planes": 0.602}, "area_of_both_spins_per_A2": 24.6, "mean_speed_1e5_m_s": 2.45, "states_per_eV_and_atom": 1.01}, "r²SCAN with spin–orbit coupling": {"rho_lambda_1e-16_ohm_m2": {"along a": 15.9, "along c": 8.85, "mean": 12.6}, "ballistic_conductance_1e15_S_m2": {"(001)": 0.743, "(100)": 0.514, "(110)": 0.514, "(101)": 0.686, "(111)": 0.66, "mean over all planes": 0.597}, "area_of_both_spins_per_A2": 24.3, "mean_speed_1e5_m_s": 2.59, "states_per_eV_and_atom": 0.901}, "LAK": {"rho_lambda_1e-16_ohm_m2": {"along a": 15.7, "along c": 8.72, "mean": 12.4}, "ballistic_conductance_1e15_S_m2": {"(001)": 0.755, "(100)": 0.524, "(110)": 0.525, "(101)": 0.696, "(111)": 0.67, "mean over all planes": 0.606}, "area_of_both_spins_per_A2": 24.7, "mean_speed_1e5_m_s": 2.76, "states_per_eV_and_atom": 0.844}, "TASK": {"rho_lambda_1e-16_ohm_m2": {"along a": 15.4, "along c": 8.66, "mean": 12.2}, "ballistic_conductance_1e15_S_m2": {"(001)": 0.761, "(100)": 0.531, "(110)": 0.533, "(101)": 0.704, "(111)": 0.677, "mean over all planes": 0.614}, "area_of_both_spins_per_A2": 25.0, "mean_speed_1e5_m_s": 2.89, "states_per_eV_and_atom": 0.813}, "HSE06": {"rho_lambda_1e-16_ohm_m2": {"along a": 15.9, "along c": 7.91, "mean": 11.9}, "ballistic_conductance_1e15_S_m2": {"(001)": 0.798, "(100)": 0.515, "(110)": 0.517, "(101)": 0.744, "(111)": 0.714, "mean over all planes": 0.63}, "area_of_both_spins_per_A2": 25.7, "mean_speed_1e5_m_s": 4.25, "states_per_eV_and_atom": 0.488}}, "mean_rho_lambda": {"range_across_methods_as_percent_of_their_mean": 5.8, "over_copper's_in_the_same_functional": {"r²SCAN": 1.85, "PBEsol": 1.82, "RPBE": 1.8, "r²SCAN with spin–orbit coupling": 1.91, "LAK": 1.88, "TASK": 1.86, "HSE06": 1.81}}, "sheets_in_r²SCAN_at_0_K_with_at_least_1_percent_of_the_area": [{"copies": 1, "form": "open", "percent_of_the_area": 52.0, "mean_speed_1e5_m_s": 1.98}, {"copies": 1, "form": "open", "percent_of_the_area": 46.0, "mean_speed_1e5_m_s": 3.44}, {"copies": 1, "form": "closed, around electrons", "percent_of_the_area": 1.6, "mean_speed_1e5_m_s": 1.78}], "percent_of_the_projected_states_within_0.1_eV_of_the_Fermi_level_in_r²SCAN": {"W s": 1, "W p": 1, "W d": 14, "Ni s": 9, "Ni p": 4, "Ni d": 72}, "notes_on_the_results": {"doubts": ["In HSE06 the program warned of a possible lower state, with a gap or unpaired spins, though true metals can get that warning too. A search of the primitive cell found one 35 meV an atom lower, with opposed moments of up to 0.85 µB and a lower symmetry than the crystal's. All other HSE06 values here are of the higher state. In HSE06 the lower one's mean ρλ is 51.1e-16 Ω m², or 4.29 times the higher one's. Hybrids tend to overstate metals' magnetism, and no finer mesh was tried, so the real crystal may have no such state."]}, "run_times": ["r²SCAN relaxation of the crystal, with a search for lower electronic states, in the DFT code (5 atoms): 337 s on 32 vCPUs (AMD EPYC).", "PBEsol relaxation of the crystal, with a search for lower electronic states, in the DFT code (5 atoms): 444 s on 32 vCPUs (Intel Xeon).", "RPBE relaxation of the crystal, with a search for lower electronic states, in the DFT code (5 atoms): 400 s on 32 vCPUs (AMD EPYC).", "r²SCAN Fermi surface, in the DFT code (5 atoms): 97 s on 16 vCPUs (Intel Xeon).", "PBEsol Fermi surface, in the DFT code (5 atoms): 23 s on 16 vCPUs (Intel Xeon 6975P-C).", "RPBE Fermi surface, in the DFT code (5 atoms): 25 s on 16 vCPUs (Intel Xeon).", "r²SCAN with spin–orbit coupling Fermi surface, in the DFT code (5 atoms): 94 s on 16 vCPUs (Intel Xeon 6975P-C).", "LAK Fermi surface, in the DFT code (5 atoms): 21 s on 16 vCPUs (AMD EPYC).", "TASK Fermi surface, in the DFT code (5 atoms): 31 s on 16 vCPUs (Intel Xeon 6975P-C).", "HSE06 Fermi surface, in the DFT code (5 atoms): 52 s on 16 vCPUs (AMD EPYC).", "HSE06 Fermi surface after a search for lower electronic states, in the DFT code (5 atoms): 2,482 s on 16 vCPUs (AMD EPYC)."]}